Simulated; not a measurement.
{"series": "180° walls in monolayers of SnS's type, with Ge and X above, Ge and Se below", "what_changes": "the element X", "about": "These values are gathered from the members' own records, and the series may have further members that aren't given here. A pair of members is compared in the methods that have both. The methods disagree on it if two put it in opposite orders, each by more than any stated margin, and it's otherwise too close to tell if one is within that margin. Signs are counted likewise. A percentage is null where the mean size is within the margin. Agreement between methods doesn't show that they're right.", "quantities": [{"quantity": "the lower wall's energy in the wider stripes, in meV/Å", "methods_and_checks": ["Plane-wave PAW DFT in VASP, for free-standing layers with static nuclei, each in its method's own structure. Each layer's type of structure is assumed, and it may never have been made in that form. These walls weren't checked against measurements."], "members": [{"member": "GeSe", "note": "Its own record lists a doubt.", "r²SCAN+rVV10": 160.98, "PBEsol": 31.0, "LDA": 29.51}, {"member": "Ge₂SSe (Ge and S above, Ge and Se below)", "r²SCAN+rVV10": 173.53, "PBEsol": 48.22, "LDA": 46.08}], "agreement": {"margin": 0.1, "all methods": {"on_each_member's_sign": {"agree": 2, "disagree": 0}, "on_each_pair's_order": {"agree": 1, "disagree": 0}}, "PBEsol against r²SCAN+rVV10": {"on_each_member's_sign": {"agree": 2, "disagree": 0}, "on_each_pair's_order": {"agree": 1, "disagree": 0}, "mean_difference": -128.0, "mean_absolute_difference_as_percent_of_the_mean_size": 76.3, "mean_absolute_difference_in_changes_between_members_as_percent_of_their_mean_size": 37.2}, "LDA against r²SCAN+rVV10": {"on_each_member's_sign": {"agree": 2, "disagree": 0}, "on_each_pair's_order": {"agree": 1, "disagree": 0}, "mean_difference": -129.0, "mean_absolute_difference_as_percent_of_the_mean_size": 77.4, "mean_absolute_difference_in_changes_between_members_as_percent_of_their_mean_size": 32.0}}}]}